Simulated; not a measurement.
{"title": "Ordered monolayers of R–SH (R = 1H,1H,2H,2H-perfluorodecyl) on bare α-Al₂O₃(1-102)", "method": "Plane-wave PAW DFT in VASP 6.6.1, at 0 K with no vibrations. rev-vdW-DF2 relaxed the structures, and r²SCAN+rVV10, optB88-vdW and BEEF-vdW are single points on those. The three vdW-DFs use VASP's recommended PAW datasets at 500 eV, and r²SCAN+rVV10 harder ones at 600 eV. The single points have real-space projectors, a dipole correction and on a metal a finer mesh of k-points than the relaxations. Smearing is Gaussian, of 0.15 eV on a metal and otherwise 0.03, and energies are extrapolated to none. At each density, rigid molecules with extended chains were packed from random starts, the learned potential PET-MAD-S with D3 relaxed and varied the best of those, and DFT relaxed the lowest few. The free molecule is the lowest of up to four conformers, with its chain extended. A second search on the potential began from the lowest arrangements of the heads and their protons that it had found with ethyl tails.", "known_errors": "This kind of calculation missed our marks against measured monolayers, each of which was compared at its measured density, or else at the one with the lowest energy per molecule. For 33 layers the change of work function was off by 0.5 to 0.6 eV (69 to 87%, by the functional), mostly too negative, which is about as poor as guessing one value. Only 8 of those were measured from a clean face, and there rev-vdW-DF2 was off by 0.4 eV (56%). The tilts of 22 were off by 23° (109%), mostly too large. The thicknesses of 13 were off by 18%, and the densities of 18 by 19%, both mostly too small. The energies are unchecked. A second, harder search of 55 random layers found a packing over 0.1 eV lower for 3 of them, by up to 0.3 eV (16%). It moved their changes of work function, which depend strongly on the packing, by about 0.14 eV (12%) on average, and by up to 1.6 eV. Finer k-points moved 16 layers' energies by at most 0.02 eV (0.3% on average). The layer is a perfect crystal with at most three molecules in its cell, on a flat face. So small a cell can space the heads unevenly, which overstates a layer's crowding. A real layer has disordered chains, domains and pinholes, and may rebuild the face, as thiolates do on Cu, Ag and Au by binding adatoms. The search started from the stated form of the head, with acidic protons free to move, so another form may be lower. No barrier to forming the layer, or to its falling apart, was calculated. The energies leave out the entropy that a gas loses on binding, and any solvent, so they don't by themselves say which density forms. ", "face": {"name": "bare α-Al₂O₃(1-102)", "made": "The slab was cut from the bulk crystal, with 3 layers of five planes, of which the lowest is held. Its back is bare and relaxed. It keeps the lattice constants of r²SCAN+rVV10, and was relaxed again in each layer's own cell."}, "molecule": {"formula": "C₁₀H₅F₁₇S", "smiles": "SCCC(F)(F)C(F)(F)C(F)(F)C(F)(F)C(F)(F)C(F)(F)C(F)(F)C(F)(F)F", "R": "1H,1H,2H,2H-perfluorodecyl"}, "equation": "R–SH → RS* + H*", "notation": "* marks what is on the face, and a negative energy is downhill from the clean face and the gas. The H* is on one of the face's anions. A tilt is from the face's normal, and the thickness runs from the clean face's highest atom to each molecule's highest, both other than H, and is averaged over the cell's molecules. The change of work function is that of the vacuum level over the face, against that under the slab. It leaves out band bending.", "layers": [{"molecules_per_nm²": 3.08, "area_per_molecule_Å²": 32.5, "molecules_in_the_cell": 3, "k_points": "1×3", "energy_of_the_equation_per_molecule_eV": {"rev-vdW-DF2": -2.01, "r²SCAN+rVV10": -2.3, "optB88-vdW": -2.5, "BEEF-vdW": -1.76}, "energy_per_area_in_rev-vdW-DF2_eV_per_nm²": -6.2, "change_of_work_function_eV": {"rev-vdW-DF2": 1.16, "r²SCAN+rVV10": 1.24, "optB88-vdW": 1.17, "BEEF-vdW": 1.24}, "tilt_of_each_tail_degrees": [26, 41, 40], "thickness_Å": 12.8, "gauche_bonds_within_the_cell's_tails": 1, "each_molecule's_bonds_to_the_face_Å": ["S–Al 2.30", "F–Al 2.05, S–Al 2.33", "S–Al 2.33"], "packings_relaxed_with_the_potential": 480, "DFT's_other_packings_above_it_eV_per_molecule": [0.01, 0.01, 0.01, 0.11, 0.14]}, {"molecules_per_nm²": 2.74, "area_per_molecule_Å²": 36.5, "molecules_in_the_cell": 2, "k_points": "1×3", "energy_of_the_equation_per_molecule_eV": {"rev-vdW-DF2": -2.15, "r²SCAN+rVV10": -2.46, "optB88-vdW": -2.7, "BEEF-vdW": -1.94}, "energy_per_area_in_rev-vdW-DF2_eV_per_nm²": -5.9, "change_of_work_function_eV": {"rev-vdW-DF2": 0.53, "r²SCAN+rVV10": 0.6, "optB88-vdW": 0.54, "BEEF-vdW": 0.6}, "tilt_of_each_tail_degrees": [50, 46], "thickness_Å": 11.1, "gauche_bonds_within_the_cell's_tails": 2, "each_molecule's_bonds_to_the_face_Å": ["S–Al 2.31", "F–Al 2.08, S–Al 2.33"], "packings_relaxed_with_the_potential": 434, "DFT's_other_packings_above_it_eV_per_molecule": [0.11, 0.13]}, {"molecules_per_nm²": 2.05, "area_per_molecule_Å²": 48.7, "molecules_in_the_cell": 1, "k_points": "3×3", "energy_of_the_equation_per_molecule_eV": {"rev-vdW-DF2": -2.25, "r²SCAN+rVV10": -2.57, "optB88-vdW": -2.74, "BEEF-vdW": -1.91}, "energy_per_area_in_rev-vdW-DF2_eV_per_nm²": -4.6, "change_of_work_function_eV": {"rev-vdW-DF2": 0.01, "r²SCAN+rVV10": 0.06, "optB88-vdW": 0.02, "BEEF-vdW": 0.07}, "tilt_of_each_tail_degrees": [57], "thickness_Å": 9.1, "gauche_bonds_within_the_cell's_tails": 1, "each_molecule's_bonds_to_the_face_Å": ["F–Al 2.13, S–Al 2.34"], "packings_relaxed_with_the_potential": 238, "DFT's_other_packings_above_it_eV_per_molecule": [0.04, 0.22]}], "between_the_densities": {"molecules_per_nm²_with_the_lowest_energy_per_molecule": {"rev-vdW-DF2": 2.05, "r²SCAN+rVV10": 2.05, "optB88-vdW": 2.05, "BEEF-vdW": 2.74}, "one_density_is_within_0.05_eV_of_the_lowest_in_every_method": true, "energy_of_each_added_molecule_eV": {"from 2.05 to 2.74 per nm²": {"rev-vdW-DF2": -1.9, "r²SCAN+rVV10": -2.1, "optB88-vdW": -2.6, "BEEF-vdW": -2.0}, "from 2.74 to 3.08 per nm²": {"rev-vdW-DF2": -0.8, "r²SCAN+rVV10": -1.0, "optB88-vdW": -0.9, "BEEF-vdW": -0.3}}, "note": "An added molecule's energy is a small difference between two layers, which magnifies their errors several times."}, "structure_of_one_layer": {"molecules_per_nm²": 3.08, "cell_Å": [[-3.511, 13.527, 0.0], [-6.614, -2.254, 0.0], [0.0, 0.0, 42.0]], "atoms_Å": ["O -4.00 9.23 1.00 held", "O -3.53 11.89 1.00 held", "Al -4.87 10.72 1.41 held", "Al -8.42 9.72 1.41 held", "O -8.18 7.91 1.92 held", "O -4.76 3.16 1.92 held", "Al -3.06 9.33 2.69 held", "Al -3.96 12.73 2.69 held", "O -4.17 10.77 3.13 held", "O -8.76 10.34 3.13 held", "O -7.07 8.48 4.43", "O -4.90 4.41 4.43", "Al -8.14 9.94 4.82", "Al -4.84 11.07 4.82", "O -4.70 9.36 5.55", "O -3.03 11.36 5.53", "Al -3.77 13.04 6.23", "Al -2.91 9.67 6.27", "O -5.52 3.23 6.64", "O -7.70 7.30 6.62", "O -3.56 9.95 7.97", "O -9.79 10.34 7.93", "Al -4.69 11.38 8.31", "Al -6.17 3.53 8.40", "O -7.80 8.55 9.13", "O -4.38 3.77 9.17", "Al -2.74 9.92 9.95", "Al -3.53 13.34 9.60", "O -3.75 11.50 10.17", "O -6.66 4.33 10.11", "O -2.24 2.47 1.00 held", "O -1.77 5.12 1.00 held", "Al -3.12 3.95 1.41 held", "Al -6.66 2.96 1.41 held", "O -6.43 1.15 1.92 held", "O -6.51 9.92 1.92 held", "Al -1.30 2.57 2.69 held", "Al -2.21 5.97 2.69 held", "O -2.41 4.01 3.13 held", "O -7.01 3.58 3.13 held", "O -5.31 1.72 4.43", "O -6.65 11.16 4.43", "Al -6.39 3.18 4.82", "Al -3.08 4.31 4.81", "O -2.95 2.60 5.54", "O -1.27 4.61 5.54", "Al -2.01 6.27 6.25", "Al -1.14 2.90 6.25", "O -7.27 9.98 6.62", "O -5.94 0.54 6.63", "O -1.83 3.22 7.93", "O -8.03 3.58 7.97", "Al -2.98 4.63 8.30", "Al -7.95 10.30 8.36", "O -6.09 1.81 9.17", "O -6.15 10.57 9.14", "Al -1.04 3.19 9.63", "Al -1.75 6.54 9.66", "O -1.94 4.70 10.21", "O -8.44 11.05 10.06", "O -6.43 4.72 1.00 held", "O -5.96 7.38 1.00 held", "Al -7.30 6.21 1.41 held", "Al -4.23 7.46 1.41 held", "O -4.00 5.66 1.92 held", "O -0.57 0.91 1.92 held", "Al -5.48 4.82 2.69 held", "Al -6.39 8.22 2.69 held", "O -6.59 6.26 3.13 held", "O -4.58 8.09 3.13 held", "O -2.88 6.23 4.43", "O -0.71 2.15 4.43", "Al -3.96 7.69 4.82", "Al -7.27 6.56 4.81", "O -7.14 4.85 5.54", "O -5.46 6.86 5.53", "Al -6.20 8.52 6.24", "Al -5.35 5.16 6.26", "O -1.34 0.97 6.63", "O -3.53 5.06 6.61", "O -5.98 5.43 7.96", "O -5.59 8.08 7.95", "Al -7.09 6.85 8.32", "Al -2.07 1.21 8.36", "O -3.61 6.29 9.16", "O -6.82 -0.69 9.10", "Al -5.16 5.39 10.02", "Al -5.95 8.82 9.62", "O -6.16 6.98 10.16", "O -2.42 2.07 10.08", "O -8.18 11.49 1.00 held", "O -4.20 0.61 1.00 held", "Al -5.55 -0.55 1.41 held", "Al -2.48 0.70 1.41 held", "O -5.75 12.42 1.92 held", "O -2.33 7.67 1.92 held", "Al -7.24 11.59 2.69 held", "Al -4.64 1.46 2.69 held", "O -4.84 -0.50 3.13 held", "O -2.82 1.32 3.13 held", "O -4.64 13.00 4.43", "O -2.47 8.91 4.43", "Al -2.21 0.93 4.82", "Al -5.51 -0.20 4.82", "O -8.89 11.61 5.53", "O -3.70 0.10 5.53", "Al -4.45 1.77 6.25", "Al -7.09 11.91 6.24", "O -3.09 7.73 6.64", "O -5.27 11.81 6.60", "O -4.23 -1.36 7.92", "O -3.85 1.37 7.94", "Al -5.26 0.09 8.37", "Al -3.76 8.03 8.38", "O -1.85 -0.47 9.13", "O -8.57 6.05 9.14", "Al -6.99 12.20 9.99", "Al -4.20 1.98 9.81", "O -4.42 0.19 10.06", "O -4.24 8.82 10.08", "S -4.21 5.13 12.10", "C -3.52 6.77 12.54", "C -4.48 7.66 13.33", "C -4.93 7.08 14.67", "F -3.95 6.29 15.23", "F -6.06 6.30 14.52", "C -5.26 8.21 15.69", "F -6.07 9.12 15.06", "F -4.08 8.84 16.01", "C -5.95 7.77 17.02", "F -7.20 7.29 16.73", "F -5.19 6.78 17.57", "C -6.13 8.92 18.08", "F -6.70 9.99 17.47", "F -4.89 9.27 18.55", "C -7.03 8.52 19.30", "F -8.34 8.57 18.91", "F -6.74 7.24 19.69", "C -6.84 9.46 20.54", "F -5.67 9.14 21.16", "F -6.77 10.75 20.10", "C -8.00 9.37 21.59", "F -8.32 8.05 21.79", "F -9.09 10.02 21.10", "C -7.66 9.99 22.98", "F -7.18 11.24 22.83", "F -8.80 10.05 23.72", "F -6.76 9.24 23.65", "H -3.28 7.34 11.63", "H -2.60 6.60 13.11", "H -5.39 7.88 12.75", "H -3.96 8.61 13.51", "S -6.07 11.88 12.10", "C -6.30 13.60 12.71", "C -7.77 13.83 13.12", "C -8.11 15.30 13.14", "F -8.27 15.79 11.76", "F -7.10 16.04 13.65", "C -9.49 15.70 13.80", "F -10.33 14.62 13.65", "F -10.05 16.75 13.15", "C -9.36 16.07 15.32", "F -8.76 15.01 15.95", "F -8.56 17.16 15.42", "C -10.72 16.39 16.04", "F -11.53 15.30 15.94", "F -11.30 17.45 15.39", "C -10.56 16.78 17.55", "F -10.06 15.71 18.23", "F -9.68 17.82 17.65", "C -11.91 17.23 18.24", "F -12.24 18.47 17.77", "F -12.90 16.35 17.93", "C -11.80 17.31 19.81", "F -10.63 17.92 20.16", "F -11.80 16.04 20.30", "C -12.96 18.08 20.51", "F -14.16 17.57 20.14", "F -12.82 17.94 21.85", "F -12.93 19.39 20.21", "H -6.01 14.30 11.92", "H -5.64 13.75 13.57", "H -7.95 13.43 14.13", "H -8.46 13.33 12.44", "S -1.79 9.64 12.06", "C -1.73 11.33 12.80", "C -2.62 11.30 14.04", "C -2.79 12.64 14.73", "F -3.30 13.58 13.85", "F -1.60 13.15 15.21", "C -3.78 12.51 15.93", "F -3.38 11.45 16.70", "F -5.02 12.22 15.41", "C -3.93 13.74 16.89", "F -2.87 13.76 17.75", "F -3.91 14.89 16.15", "C -5.27 13.69 17.71", "F -5.55 12.39 18.02", "F -6.27 14.18 16.92", "C -5.24 14.49 19.05", "F -4.54 13.77 19.97", "F -4.60 15.68 18.84", "C -6.67 14.80 19.62", "F -7.17 15.90 18.97", "F -7.50 13.74 19.37", "C -6.68 15.07 21.16", "F -5.61 15.84 21.49", "F -6.59 13.88 21.81", "C -7.97 15.79 21.68", "F -9.08 15.16 21.24", "F -7.96 15.78 23.03", "F -8.00 17.08 21.27", "H -2.06 12.08 12.06", "H -0.69 11.57 13.07", "H -2.23 10.58 14.78", "H -3.64 10.97 13.76", "H -4.42 11.50 10.94", "H -2.66 4.62 10.96", "H -6.84 6.98 10.94"]}, "run_times": ["rev-vdW-DF2 relaxation of a molecule in VASP, with the learned potential PET-MAD-S choosing the steps, 2 runs (33 atoms): 560 to 885 s each on 32 vCPUs (AMD EPYC).", "single points of a molecule in VASP, in rev-vdW-DF2, optB88-vdW, BEEF-vdW (33 atoms): 979 s on 32 vCPUs (AMD EPYC).", "single points of a molecule in VASP, in r²SCAN+rVV10 (33 atoms): 434 s on 32 vCPUs (AMD EPYC).", "search over packings with the learned potential PET-MAD-S and D3, 12 runs (108 to 219 atoms): 606 to 3,813 s each on 32 vCPUs (AMD EPYC, Intel Xeon).", "rev-vdW-DF2 relaxation in VASP, with the learned potential PET-MAD-S choosing the steps, 21 runs (60 to 219 atoms): 222 to 5,313 s each on 32 vCPUs (AMD EPYC, Intel Xeon).", "single points in VASP, in rev-vdW-DF2, optB88-vdW, BEEF-vdW, 6 runs (60 to 219 atoms): 282 to 2,085 s each on 32 vCPUs (AMD EPYC, Intel Xeon).", "single points in VASP, in r²SCAN+rVV10, 6 runs (60 to 219 atoms): 839 to 2,927 s each on 32 vCPUs (AMD EPYC).", "single points in VASP, in rev-vdW-DF2, with spin, 3 runs (93 to 219 atoms): 1,091 to 2,538 s each on 32 vCPUs (AMD EPYC).", "search over packings with the learned potential PET-MAD-S and D3, 6 runs (69 to 93 atoms): 148 to 588 s each on 16 vCPUs (Intel Xeon)."]}